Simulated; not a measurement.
{"formula": "Cs2ReH9", "space_group": "P-62m", "property": "effective masses", "method": {"name": "r²SCAN without spin–orbit coupling or phonons, as the bare bands' conductivity masses, averaged over each edge's carriers at 300 K", "program": "The DFT code and BoltzTraP2 26.3.1", "known_error": "We have no test on bands as narrow as its holes', whose masses depend strongly on the functional, and whose real carriers often hop as small polarons, while in our tests the electrons' masses of 12 semiconductors were 8% off HSE06's."}, "notes": ["A carrier's mass is the harmonic mean over directions.", "The distance to the next band is the least at one k-point, among the states within 0.1 eV of the edge.", "A density-of-states mass gives the effective density of states at 300 K, and can lie under the conductivity mass where a band isn't parabolic.", "Spin–orbit coupling on its heavy atoms can change the masses markedly.", "Spin–orbit coupling splits a degenerate valence top, and can make the holes' density-of-states mass lighter.", "The remaining notes are on the crystal's structure and ground state.", "The gap in r²SCAN is typically 20 to 30% too narrow, by our tests.", "With spin–orbit coupling a gap in r²SCAN is usually too narrow, so it needn't be nearer the real one than the gap without."], "values": {"electron_mass_mₑ": 1.4, "electron_masses_by_direction_mₑ": {"in the ab plane": 3.0, "along c": 0.69}, "electron_density_of_states_mass_mₑ": 1.2, "effective_density_of_conduction_states_at_300_K_per_cm3": 3.4e+19, "conduction_bottom_at": "Γ", "distance_to_the_next_conduction_band_eV": 0.04, "hole_mass_mₑ": 15, "hole_masses_by_direction_mₑ": {"in the ab plane": 26, "along c": 8.4}, "hole_density_of_states_mass_mₑ": 19, "effective_density_of_valence_states_at_300_K_per_cm3": 2.1e+21, "valence_top_at": "A", "distance_to_the_next_valence_band_eV": 0.0}, "structure": {"cell": {"a": 10.444, "c": 6.03}, "sites": [["Cs", "3f", 0.41, 0, 0], ["Cs", "3g", 0.7385, 0, 0.5], ["Re", "1a", 0, 0, 0], ["Re", "2d", "1/3", "2/3", 0.5], ["H", "3f", 0.8396, 0, 0], ["H", "6i", 0.1155, 0, 0.1976], ["H", "6k", 0.158, 0.5275, 0.5], ["H", "12l", 0.235, 0.6925, 0.2976]], "relaxed_in": "r²SCAN", "starting_structure": "a guess, made by putting other elements into another crystal's structure, and relaxing or resizing it with learned potentials"}, "ground_state": {"method": "r²SCAN", "program": "dft", "energy_above_hull_meV_per_atom": 0, "magnetic_order": "none"}, "notes_on_the_results": {"notes": ["Two bands meet at the valence top, to within 5 meV.", "The remaining notes are on the crystal's structure and ground state.", "The crystal's relaxation began in space group Amm2 with 36 atoms in the primitive cell, and ended within 0.03 Å of the higher symmetry of space group P-62m."]}, "run_times": {"this_property": ["r²SCAN single point with band energies, 5 runs (36 atoms, 24 k-points): from 23 s (bands at 26 k-points) to 2.0 min (bands at 320 k-points) on 16 vCPUs (Intel Xeon), summing to 5.3 min.", "r²SCAN single point with band energies (36 atoms, 24 k-points, bands at 1 k-point): 28 s on 4 vCPUs (Intel Xeon).", "BoltzTraP2, band interpolation and Boltzmann transport (36 atoms, 13 bands, 329 irreducible k-points): 4 s on 4 vCPUs (Intel Xeon).", "Together these used 88 vCPU-minutes."]}}